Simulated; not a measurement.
{"formula": "Rb2Ge3P3", "space_group": "C2/m", "property": "band gap", "method": {"name": "HSE06, without phonons or spin–orbit coupling, but for the values that name the coupling", "program": "dft", "known_error": "In our tests on 150 semiconductors to which it gave 1 to 4 eV, HSE06 missed the measured gap by 0.3 eV on average, and was up to about 1 eV too narrow in ionic ones."}, "notes": ["HSE06's band edges were sought on its k-mesh, at points where the ground state's bands lie at or near their edges, and where its own levels pointed to a narrower gap. So a place that symmetry doesn't fix is usually taken from those bands, and is only rough.", "Coordinates of k are in the reciprocal axes of the conventional cell."], "structure": {"cell": {"a": 18.472, "b": 3.661, "c": 12.784, "beta": 95.56}, "sites": [["Rb", "4i", 0.138, 0, 0.0384], ["Rb", "4i", 0.1843, 0, 0.3761], ["Ge", "4i", 0.0169, 0, 0.2411], ["Ge", "4i", 0.0394, 0, 0.5847], ["Ge", "4i", 0.3422, 0, 0.2366], ["P", "4i", 0.2317, 0, 0.8082], ["P", "4i", 0.3798, 0, 0.4207], ["P", "4i", 0.4517, 0, 0.1593]], "relaxed_in": "r²SCAN+rVV10", "starting_structure": "a guess, made by putting other elements into another crystal's structure, and relaxing or resizing it with learned potentials"}, "values": {"band_gap_eV": 1.94, "gap_type": "indirect", "valence_top_at": "near k = (1, 0.09, 0)", "conduction_bottom_at": "near k = (1, 0.38, 0)", "least_direct_gap_eV": 2.09, "least_direct_gap_at": "zone-boundary point k = (1, 0, 0)", "band_gap_with_spin_orbit_eV": 1.94}, "ground_state": {"method": "r²SCAN+rVV10", "program": "dft", "energy_above_hull_meV_per_atom": 0, "band_gap_eV": 1.49, "magnetic_order": "none"}, "notes_on_the_results": {"notes": ["Spin–orbit coupling doesn't change the gap in r²SCAN on this structure, and so is taken not to change HSE06's."]}, "run_times": {"this_property": ["HSE06 single point with band energies (16 atoms, 60 k-points, bands at 7 k-points): 23 s on 32 vCPUs (Intel Xeon).", "r²SCAN single point (16 atoms, 40 k-points): 16 s on 4 vCPUs (Intel Xeon).", "r²SCAN single point (16 atoms, 120 k-points): 8 s on 16 vCPUs (AMD EPYC).", "r²SCAN single point with band energies, 2 runs (16 atoms, 40 k-points): 10 s (bands at 63 k-points) and 10 s (bands at 33 k-points) on 16 vCPUs (AMD EPYC).", "r²SCAN single point with band energies, 2 runs (16 atoms, 40 k-points, bands at 15 k-points): 16 to 19 s each on 4 vCPUs (AMD EPYC).", "r²SCAN+SOC single point with band energies (16 atoms, 40 k-points, with a search for the band edges over many further k-points): 18 s on 16 vCPUs (AMD EPYC).", "Together these used 28 vCPU-minutes.", "Of these, the runs added for a study of the band edges with spin–orbit coupling (methods run: r²SCAN, r²SCAN+SOC) used 16 vCPU-minutes.", "A calculation may also rest on runs that weren't added for it."]}}